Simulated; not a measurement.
{"material": "Fm-3m Li₂Se(110) on Cm InGa₃N₄(010) [wurtzite (11-20)]", "family": "junctions of semiconductors and insulators", "design": {"substrate": "InGa3N4", "film": "Li2Se", "fit": 1}, "method": "One abrupt interface between two stoichiometric slabs in vacuum, at 0 K, with the film strained to the substrate. Indices are on the axes of each space group's standard setting. Each crystal was relaxed beforehand in r²SCAN+rVV10 in VASP. The learned potential PET-MAD ranked its faces and endings, and with D3 chose the arrangement, and but for magnetic metals and some other magnets set the film's thinning and inner displacements and each slab's far face, which DFT holds as they are. r²SCAN+rVV10 in our DFT code (PAW, 480 eV, dipole correction) relaxed up to 6 Å on each side of the interface, and the same atoms of each slab alone, for up to three pairs of endings. The values are those of the pair with the highest work of separation less the cost of its two cuts, which is the potential's less what the bare slabs gain in DFT. Band edges are those of the unstrained bulk crystals in HSE06, plus any spin–orbit shift from r²SCAN in VASP, lined up by the atoms' potentials in each slab's middle, and followed to the interface along any field there.", "check_against_measurements": {"summary": "The valence offsets were compared with published measurements on 103 pairs, whatever face was measured, and the conduction offsets on 40, many of them derived from measured gaps. They were 0.91 and 0.93 eV off (root mean square). Half of the valence offsets were within 0.38 eV, but 19 missed by over 1 eV, and the worst by 3.9 eV. Sorted afterwards, those with a face that is said to be made neutral by a partly filled plane, or with a warning of a field, did no better than predicting no change, and those with a gap of over 6 eV were about 1.2 eV off. The work and the dipole are unchecked. About a fifth of the library was added after this comparison: most of its magnets, ordered alloys and semimetals, every crystal of over 24 atoms, and those with Pr, Nd or a noble gas.", "properties": {"valence offset": {"bar": "missed, with a mean error in a change of 0.92 eV, against a bar of 0.35 and 1.76 for predicting no change", "least_change_taken_as_resolved": "0.95 eV"}, "conduction offset": {"bar": "missed, with a mean error in a change of 0.70 eV, against a bar of 0.35 and 1.42 for predicting no change", "least_change_taken_as_resolved": "0.95 eV"}}}, "known_limit": "Our DFT code often warns that a k-mesh, which is shifted off Γ, lacks the crystal's symmetry. For 107 bulk crystals with that warning, the HSE06 gaps were within 0.1 eV of VASP's. Its effect on the slabs is untested.", "warnings": ["InGa₃N₄ is a small ordered cell, which stands for a crystal whose mixed atoms are usually disordered. Its gap and band edges may differ from a random one's by a few tenths of an eV.", "Nothing tests how far the two crystals would react in time, or whether this interface could be grown. Other faces, endings or oxygen contents can give very different values."], "caution": "Some of these results are doubtful; see the notes after them.", "substrate": {"formula": "InGa3N4", "space_group": "Cm", "lattice_lengths_A": [12.058, 3.263, 5.677], "face": "(010)", "cells_in_the_ending": 1, "outer_planes_before_relaxing": "InGa₃N₄, InGa₃N₄ at 1.6 Å", "on_the_relaxed_bare_face": "each element's outermost atom lies at a depth of 0.0 Å for N, 0.1 Å for In and 0.4 Å for Ga", "hse06_gap_eV": 2.19, "r2scan_rvv10_gap_without_spin_orbit_coupling_eV": 1.36, "spin_orbit_coupling_included": true, "bare_ionisation_energy_eV": 6.17, "bare_electron_affinity_eV": 3.99}, "film": {"formula": "Li2Se", "space_group": "Fm-3m", "lattice_lengths_A": [5.954, 5.954, 5.954], "face": "(110)", "cells_in_the_ending": 1, "outer_planes_before_relaxing": "Li₂Se, Li₂Se at 2.1 Å", "on_the_relaxed_bare_face": "each element's outermost atom lies at a depth of 0.0 Å for Se and 0.1 Å for Li", "note": "The lattice lengths are the unstrained crystal's, and the bare levels the strained film's.", "hse06_gap_eV": 3.68, "r2scan_rvv10_gap_without_spin_orbit_coupling_eV": 3.4, "spin_orbit_coupling_included": true, "bare_ionisation_energy_eV": 5.77, "bare_electron_affinity_eV": 2.09}, "fit": "5 cells of Li₂Se(110) on 2 of InGa₃N₄(010), with [001] along [001], in 121.1 Å² and 359 atoms; the film is strained by +1.3% and −4.7% in the plane and +1.1% along its normal", "values": {"valence_offset_eV": -0.26, "conduction_offset_eV": 1.23, "work_of_separation_J_per_m2": 1.1, "shortest_distance_across_A": 1.91, "interface_dipole_eV": -0.67, "alignment": "straddling (type I), with the lower conduction edge in InGa₃N₄ and the higher valence edge in InGa₃N₄"}, "standard_errors": {}, "definitions": {"valence_offset_eV": "The film's valence edge less the substrate's.", "conduction_offset_eV": "The film's conduction edge less the substrate's.", "work_of_separation_J_per_m2": "The energy to part the interface into two relaxed slabs, with the film still strained.", "shortest_distance_across_A": "The shortest distance between an atom of the substrate and one of the film.", "interface_dipole_eV": "How far joining raises the film's levels against the substrate's, from where a common vacuum level puts them."}, "search": ["the learned potential PET-MAD, with D3's dispersion, relaxed 32 placings, and has a work of separation of 1.16 J/m² for this one", "InGa₃N₄ ends, before relaxing and in one cell of its face, in InGa₃N₄, InGa₃N₄ at 1.6 Å", "Li₂Se ends, before relaxing and in one cell of its face, in Li₂Se, Li₂Se at 2.1 Å", "InGa₃N₄'s indices are on its ordered cell's axes, and its (010) is the (11-20) face of its parent wurtzite"], "other_endings": [], "bonding": "shortest distance across 1.91 Å (Li–N, the film's atom first); contacts within 1.17 times their covalent radii and 0.7 Å of both atoms' shortest: Li–N 6.6 per nm² at 1.91–2.00 Å, Se–Ga 2.5 per nm² at 2.55–2.68 Å, Se–In 1.7 per nm² at 2.64–2.68 Å, Li–Ga 1.7 per nm² at 2.67–2.71 Å", "structure": {"cell_A": [[5.677, 0.0, 0.0], [0.103, 21.331, 0.0], [0.0, 0.0, 53.76]], "symbols": "In Ga Ga Ga N N N N In Ga Ga Ga N N N N In Ga Ga Ga N N N N In Ga Ga Ga N N N N In Ga Ga Ga N N N N In Ga Ga Ga N N N N In Ga Ga Ga N N N N In Ga Ga Ga N N N N In Ga Ga Ga N N N N In Ga Ga Ga N N N N In Ga Ga Ga N N N N In Ga Ga Ga N N N N In Ga Ga Ga N N N N In Ga Ga Ga N N N N In Ga Ga Ga N N N N In Ga Ga Ga N N N N In Ga Ga Ga N N N N In Ga Ga Ga N N N N In Ga Ga Ga N N N N In Ga Ga Ga N N N N In Ga Ga Ga N N N N In Ga Ga Ga N N N N In Ga Ga Ga N N N N In Ga Ga Ga N N N N In Ga Ga Ga N N N N In Ga Ga Ga N N N N In Ga Ga Ga N N N N In Ga Ga Ga N N N N Li Li Se Li Li Se Li Li Se Li Li Se Li Li Se Li Li Se Li Li Se Li Li Se Li Li Se Li Li Se Li Li Se Li Li Se Li Li Se Li Li Se Li Li Se Li Li Se Li Li Se Li Li Se Li Li Se Li Li Se Li Li Se Li Li Se Li Li Se Li Li Se Li Li Se Li Li Se Li Li Se Li Li Se Li Li Se Li Li Se Li Li Se Li Li Se Li Li Se Li Li Se Li Li Se Li Li Se Li Li Se Li Li Se Li Li Se Li Li Se Li Li Se Li Li Se Li Li Se Li Li Se Li Li Se", "substrate_atoms": 224, "positions_from_the_learned_potential_A": [[2.76, 5.26, 6.87], [1.18, 2.55, 7.17], [2.69, 21.25, 7.14], [1.16, 7.87, 7.22], [2.9, 3.23, 6.93], [0.99, 0.77, 6.72], [2.8, 8.75, 7.06], [0.87, 6.09, 6.88], [5.63, 0.02, 8.39], [3.83, 8.04, 8.53], [5.7, 5.36, 8.46], [3.82, 2.66, 8.51], [5.69, 8.57, 8.59], [3.92, 6.1, 8.42], [0.02, 3.35, 8.52], [3.65, 0.7, 8.53], [2.88, 5.35, 10.12], [0.97, 2.7, 10.19], [2.79, 0.01, 10.17], [0.98, 7.96, 10.2], [2.87, 3.22, 10.17], [1.02, 0.77, 10.1], [2.85, 8.67, 10.18], [0.86, 6.0, 10.14], [0.0, 0.0, 11.78], [3.82, 8.04, 11.78], [5.67, 5.35, 11.78], [3.78, 2.62, 11.78], [0.04, 8.54, 11.78], [3.91, 6.12, 11.78], [5.66, 3.35, 11.78], [3.67, 0.67, 11.78], [2.87, 5.33, 13.41], [0.95, 2.71, 13.41], [2.81, 0.02, 13.41], [0.97, 7.96, 13.41], [2.86, 3.21, 13.41], [1.05, 0.78, 13.41], [2.85, 8.68, 13.41], [0.86, 6.0, 13.41], [0.0, 0.0, 15.04], [3.82, 8.04, 15.04], [5.67, 5.35, 15.04], [3.78, 2.62, 15.04], [0.04, 8.54, 15.04], [3.91, 6.12, 15.04], [5.66, 3.35, 15.04], [3.67, 0.67, 15.04], [2.87, 5.33, 16.68], [0.95, 2.71, 16.68], [2.81, 0.02, 16.68], [0.97, 7.96, 16.68], [2.86, 3.21, 16.68], [1.05, 0.78, 16.68], [2.85, 8.68, 16.68], [0.86, 6.0, 16.68], [0.0, 0.0, 18.31], [3.82, 8.04, 18.31], [5.67, 5.35, 18.31], [3.78, 2.62, 18.31], [0.04, 8.54, 18.31], [3.91, 6.12, 18.31], [5.66, 3.35, 18.31], [3.67, 0.67, 18.31], [2.87, 5.33, 19.94], [0.95, 2.71, 19.94], [2.81, 0.02, 19.94], [0.97, 7.96, 19.94], [2.86, 3.21, 19.94], [1.05, 0.78, 19.94], [2.85, 8.68, 19.94], [0.86, 6.0, 19.94], [0.0, 0.0, 21.57], [3.82, 8.04, 21.57], [5.67, 5.35, 21.57], [3.78, 2.62, 21.57], [0.04, 8.54, 21.57], [3.91, 6.12, 21.57], [5.66, 3.35, 21.57], [3.67, 0.67, 21.57], [2.87, 5.33, 23.2], [0.95, 2.71, 23.2], [2.81, 0.02, 23.2], [0.97, 7.96, 23.2], [2.86, 3.21, 23.2], [1.05, 0.78, 23.2], [2.85, 8.68, 23.2], [0.86, 6.0, 23.2], [0.05, 0.02, 24.91], [3.84, 8.04, 24.75], [5.68, 5.34, 24.82], [3.79, 2.63, 24.78], [0.05, 8.56, 24.79], [3.9, 6.1, 24.9], [5.66, 3.34, 24.82], [3.7, 0.67, 24.82], [2.9, 5.34, 26.61], [0.95, 2.71, 26.48], [2.9, 0.02, 26.48], [0.99, 7.99, 26.41], [2.82, 3.23, 26.43], [1.13, 0.78, 26.56], [2.84, 8.7, 26.38], [0.9, 6.03, 26.43], [0.22, 0.0, 28.31], [3.99, 7.94, 27.66], [5.67, 5.39, 27.98], [3.97, 2.47, 27.74], [5.68, 8.54, 27.94], [3.93, 6.18, 28.32], [5.53, 3.48, 27.96], [3.88, 0.65, 28.02], [2.82, 15.93, 6.87], [1.23, 13.22, 7.17], [2.64, 10.59, 7.14], [1.21, 18.54, 7.22], [2.95, 13.89, 6.93], [1.04, 11.44, 6.72], [2.85, 19.41, 7.06], [0.92, 16.76, 6.88], [5.68, 10.68, 8.39], [3.88, 18.7, 8.53], [5.75, 16.03, 8.46], [3.87, 13.32, 8.51], [5.74, 19.24, 8.59], [3.98, 16.77, 8.42], [0.07, 14.01, 8.52], [3.7, 11.37, 8.53], [2.93, 16.01, 10.12], [1.02, 13.37, 10.19], [2.84, 10.68, 10.17], [1.03, 18.62, 10.2], [2.92, 13.88, 10.17], [1.07, 11.43, 10.1], [2.9, 19.33, 10.18], [0.91, 16.66, 10.14], [0.05, 10.67, 11.78], [3.87, 18.71, 11.78], [5.73, 16.02, 11.78], [3.83, 13.29, 11.78], [0.09, 19.21, 11.78], [3.97, 16.78, 11.78], [5.71, 14.01, 11.78], [3.72, 11.33, 11.78], [2.92, 16.0, 13.41], [1.0, 13.38, 13.41], [2.86, 10.69, 13.41], [1.02, 18.62, 13.41], [2.91, 13.87, 13.41], [1.1, 11.45, 13.41], [2.9, 19.34, 13.41], [0.91, 16.67, 13.41], [0.05, 10.67, 15.04], [3.87, 18.71, 15.04], [5.73, 16.02, 15.04], [3.83, 13.29, 15.04], [0.09, 19.21, 15.04], [3.97, 16.78, 15.04], [5.71, 14.01, 15.04], [3.72, 11.33, 15.04], [2.92, 16.0, 16.68], [1.0, 13.38, 16.68], [2.86, 10.69, 16.68], [1.02, 18.62, 16.68], [2.91, 13.87, 16.68], [1.1, 11.45, 16.68], [2.9, 19.34, 16.68], [0.91, 16.67, 16.68], [0.05, 10.67, 18.31], [3.87, 18.71, 18.31], [5.73, 16.02, 18.31], [3.83, 13.29, 18.31], [0.09, 19.21, 18.31], [3.97, 16.78, 18.31], [5.71, 14.01, 18.31], [3.72, 11.33, 18.31], [2.92, 16.0, 19.94], [1.0, 13.38, 19.94], [2.86, 10.69, 19.94], [1.02, 18.62, 19.94], [2.91, 13.87, 19.94], [1.1, 11.45, 19.94], [2.9, 19.34, 19.94], [0.91, 16.67, 19.94], [0.05, 10.67, 21.57], [3.87, 18.71, 21.57], [5.73, 16.02, 21.57], [3.83, 13.29, 21.57], [0.09, 19.21, 21.57], [3.97, 16.78, 21.57], [5.71, 14.01, 21.57], [3.72, 11.33, 21.57], [2.92, 16.0, 23.2], [1.0, 13.38, 23.2], [2.86, 10.69, 23.2], [1.02, 18.62, 23.2], [2.91, 13.87, 23.2], [1.1, 11.45, 23.2], [2.9, 19.34, 23.2], [0.91, 16.67, 23.2], [0.1, 10.69, 24.91], [3.87, 18.71, 24.8], [5.71, 16.01, 24.79], [3.83, 13.29, 24.79], [5.76, 19.22, 24.81], [3.95, 16.77, 24.88], [5.7, 14.0, 24.8], [3.75, 11.33, 24.83], [2.9, 16.02, 26.57], [0.97, 13.34, 26.44], [2.96, 10.73, 26.54], [0.97, 18.68, 26.47], [2.82, 13.91, 26.36], [1.17, 11.42, 26.59], [2.85, 19.35, 26.42], [0.93, 16.72, 26.41], [0.17, 10.61, 28.3], [3.9, 18.67, 27.9], [5.56, 15.89, 27.74], [3.81, 13.3, 27.87], [5.68, 19.28, 28.02], [4.03, 16.8, 28.2], [5.56, 14.05, 27.88], [3.91, 11.43, 28.07], [3.19, 20.68, 46.91], [0.63, 20.69, 46.91], [1.9, 18.55, 47.04], [0.5, 18.55, 44.91], [3.29, 18.56, 44.92], [4.75, 20.69, 44.93], [3.33, 20.69, 42.79], [0.5, 20.69, 42.79], [1.9, 18.55, 42.78], [0.48, 18.55, 40.67], [3.32, 18.55, 40.67], [4.75, 20.69, 40.67], [3.33, 20.69, 38.55], [0.5, 20.69, 38.55], [1.9, 18.55, 38.55], [0.48, 18.55, 36.42], [3.32, 18.55, 36.42], [4.75, 20.69, 36.42], [3.33, 20.75, 34.32], [0.45, 20.68, 34.32], [1.99, 18.55, 34.24], [1.47, 17.51, 32.03], [3.93, 18.61, 32.31], [4.72, 20.87, 32.26], [3.5, 21.24, 29.78], [1.46, 20.55, 31.6], [2.54, 18.8, 30.19], [3.1, 3.62, 46.91], [0.55, 3.63, 46.91], [1.81, 1.49, 47.04], [0.42, 1.49, 44.91], [3.21, 1.49, 44.92], [4.67, 3.62, 44.93], [3.24, 3.62, 42.79], [0.42, 3.62, 42.79], [1.82, 1.49, 42.78], [0.4, 1.49, 40.67], [3.24, 1.49, 40.67], [4.67, 3.62, 40.67], [3.25, 3.62, 38.55], [0.41, 3.62, 38.55], [1.82, 1.49, 38.55], [0.4, 1.49, 36.42], [3.24, 1.49, 36.42], [4.67, 3.62, 36.42], [3.16, 3.63, 34.32], [0.31, 3.65, 34.27], [1.76, 1.51, 34.32], [0.17, 1.65, 32.3], [3.1, 1.59, 32.18], [4.41, 3.69, 32.08], [3.58, 4.88, 29.76], [0.41, 3.38, 29.87], [1.49, 1.31, 30.25], [3.12, 7.88, 46.91], [0.57, 7.89, 46.91], [1.83, 5.75, 47.04], [0.44, 5.75, 44.91], [3.23, 5.76, 44.92], [4.69, 7.89, 44.93], [3.26, 7.89, 42.79], [0.44, 7.89, 42.79], [1.84, 5.76, 42.78], [0.42, 5.76, 40.67], [3.26, 5.76, 40.67], [4.69, 7.89, 40.67], [3.27, 7.89, 38.55], [0.43, 7.89, 38.55], [1.84, 5.76, 38.55], [0.42, 5.76, 36.42], [3.26, 5.76, 36.42], [4.69, 7.89, 36.42], [3.2, 7.88, 34.33], [0.35, 7.91, 34.27], [1.73, 5.76, 34.34], [0.13, 5.74, 32.28], [3.0, 5.75, 32.29], [4.51, 7.85, 32.16], [2.97, 7.51, 30.14], [0.28, 7.94, 29.81], [1.31, 5.68, 30.15], [3.14, 12.15, 46.91], [0.59, 12.16, 46.91], [1.86, 10.02, 47.04], [0.46, 10.02, 44.91], [3.25, 10.02, 44.92], [4.71, 12.15, 44.93], [3.28, 12.15, 42.79], [0.46, 12.16, 42.79], [1.86, 10.02, 42.78], [0.44, 10.02, 40.67], [3.28, 10.02, 40.67], [4.71, 12.16, 40.67], [3.29, 12.16, 38.55], [0.45, 12.16, 38.55], [1.86, 10.02, 38.55], [0.44, 10.02, 36.42], [3.28, 10.02, 36.42], [4.71, 12.16, 36.42], [3.38, 12.13, 34.24], [0.51, 12.16, 34.29], [1.86, 10.02, 34.33], [0.43, 9.94, 32.18], [3.3, 10.06, 32.25], [4.91, 12.12, 32.09], [3.29, 11.7, 29.94], [0.21, 13.51, 29.69], [1.88, 9.79, 30.22], [3.17, 16.42, 46.91], [0.61, 16.43, 46.91], [1.88, 14.29, 47.04], [0.48, 14.29, 44.91], [3.27, 14.29, 44.92], [4.73, 16.42, 44.93], [3.31, 16.42, 42.79], [0.48, 16.42, 42.79], [1.88, 14.29, 42.78], [0.46, 14.29, 40.67], [3.3, 14.29, 40.67], [4.73, 16.42, 40.67], [3.31, 16.42, 38.55], [0.47, 16.42, 38.55], [1.88, 14.29, 38.55], [0.46, 14.29, 36.42], [3.3, 14.29, 36.42], [4.73, 16.42, 36.42], [3.45, 16.39, 34.25], [0.55, 16.4, 34.36], [2.01, 14.29, 34.29], [0.81, 14.18, 32.15], [3.63, 14.22, 32.17], [5.02, 16.35, 32.1], [3.43, 16.4, 29.96], [0.2, 18.34, 29.66], [2.51, 14.14, 29.99]], "relaxed_positions_A": [[2.76, 5.26, 6.87], [1.18, 2.55, 7.17], [2.69, 21.25, 7.14], [1.16, 7.87, 7.22], [2.9, 3.23, 6.93], [0.99, 0.77, 6.72], [2.8, 8.75, 7.06], [0.87, 6.09, 6.88], [5.63, 0.02, 8.39], [3.83, 8.04, 8.53], [5.7, 5.36, 8.46], [3.82, 2.66, 8.51], [5.69, 8.57, 8.59], [3.92, 6.1, 8.42], [0.02, 3.35, 8.52], [3.65, 0.7, 8.53], [2.88, 5.35, 10.12], [0.97, 2.7, 10.19], [2.79, 0.01, 10.17], [0.98, 7.96, 10.2], [2.87, 3.22, 10.17], [1.02, 0.77, 10.1], [2.85, 8.67, 10.18], [0.86, 6.0, 10.14], [0.0, 0.0, 11.78], [3.82, 8.04, 11.78], [5.67, 5.35, 11.78], [3.78, 2.62, 11.78], [0.04, 8.54, 11.78], [3.91, 6.12, 11.78], [5.66, 3.35, 11.78], [3.67, 0.67, 11.78], [2.87, 5.33, 13.41], [0.95, 2.71, 13.41], [2.81, 0.02, 13.41], [0.97, 7.96, 13.41], [2.86, 3.21, 13.41], [1.05, 0.78, 13.41], [2.85, 8.68, 13.41], [0.86, 6.0, 13.41], [0.0, 0.0, 15.04], [3.82, 8.04, 15.04], [5.67, 5.35, 15.04], [3.78, 2.62, 15.04], [0.04, 8.54, 15.04], [3.91, 6.12, 15.04], [5.66, 3.35, 15.04], [3.67, 0.67, 15.04], [2.87, 5.33, 16.68], [0.95, 2.71, 16.68], [2.81, 0.02, 16.68], [0.97, 7.96, 16.68], [2.86, 3.21, 16.68], [1.05, 0.78, 16.68], [2.85, 8.68, 16.68], [0.86, 6.0, 16.68], [0.0, 0.0, 18.31], [3.82, 8.04, 18.31], [5.67, 5.35, 18.31], [3.78, 2.62, 18.31], [0.04, 8.54, 18.31], [3.91, 6.12, 18.31], [5.66, 3.35, 18.31], [3.67, 0.67, 18.31], [2.87, 5.33, 19.94], [0.95, 2.71, 19.94], [2.81, 0.02, 19.94], [0.97, 7.96, 19.94], [2.86, 3.21, 19.94], [1.05, 0.78, 19.94], [2.85, 8.68, 19.94], [0.86, 6.0, 19.94], [0.0, 0.0, 21.57], [3.82, 8.04, 21.57], [5.67, 5.35, 21.57], [3.78, 2.62, 21.57], [0.04, 8.54, 21.57], [3.91, 6.12, 21.57], [5.66, 3.35, 21.57], [3.67, 0.67, 21.57], [2.87, 5.33, 23.2], [0.95, 2.71, 23.2], [2.81, 0.02, 23.2], [0.97, 7.96, 23.2], [2.86, 3.21, 23.2], [1.05, 0.78, 23.2], [2.85, 8.68, 23.2], [0.86, 6.0, 23.2], [0.04, 0.02, 24.91], [3.84, 8.04, 24.75], [5.68, 5.34, 24.83], [3.79, 2.62, 24.78], [0.05, 8.56, 24.78], [3.91, 6.1, 24.9], [5.66, 3.33, 24.82], [3.7, 0.68, 24.81], [2.9, 5.35, 26.62], [0.95, 2.71, 26.48], [2.89, 0.02, 26.48], [0.99, 7.99, 26.4], [2.82, 3.24, 26.42], [1.13, 0.79, 26.56], [2.84, 8.7, 26.37], [0.91, 6.03, 26.42], [0.23, 0.01, 28.32], [3.99, 7.94, 27.65], [5.67, 5.4, 27.98], [3.97, 2.46, 27.73], [5.69, 8.54, 27.94], [3.93, 6.18, 28.32], [5.53, 3.47, 27.95], [3.89, 0.65, 28.02], [2.82, 15.93, 6.87], [1.23, 13.22, 7.17], [2.64, 10.59, 7.14], [1.21, 18.54, 7.22], [2.95, 13.89, 6.93], [1.04, 11.44, 6.72], [2.85, 19.41, 7.06], [0.92, 16.76, 6.88], [5.68, 10.68, 8.39], [3.88, 18.7, 8.53], [5.75, 16.03, 8.46], [3.87, 13.32, 8.51], [5.74, 19.24, 8.59], [3.98, 16.77, 8.42], [0.07, 14.01, 8.52], [3.7, 11.37, 8.53], [2.93, 16.01, 10.12], [1.02, 13.37, 10.19], [2.84, 10.68, 10.17], [1.03, 18.62, 10.2], [2.92, 13.88, 10.17], [1.07, 11.43, 10.1], [2.9, 19.33, 10.18], [0.91, 16.66, 10.14], [0.05, 10.67, 11.78], [3.87, 18.71, 11.78], [5.73, 16.02, 11.78], [3.83, 13.29, 11.78], [0.09, 19.21, 11.78], [3.97, 16.78, 11.78], [5.71, 14.01, 11.78], [3.72, 11.33, 11.78], [2.92, 16.0, 13.41], [1.0, 13.38, 13.41], [2.86, 10.69, 13.41], [1.02, 18.62, 13.41], [2.91, 13.87, 13.41], [1.1, 11.45, 13.41], [2.9, 19.34, 13.41], [0.91, 16.67, 13.41], [0.05, 10.67, 15.04], [3.87, 18.71, 15.04], [5.73, 16.02, 15.04], [3.83, 13.29, 15.04], [0.09, 19.21, 15.04], [3.97, 16.78, 15.04], [5.71, 14.01, 15.04], [3.72, 11.33, 15.04], [2.92, 16.0, 16.68], [1.0, 13.38, 16.68], [2.86, 10.69, 16.68], [1.02, 18.62, 16.68], [2.91, 13.87, 16.68], [1.1, 11.45, 16.68], [2.9, 19.34, 16.68], [0.91, 16.67, 16.68], [0.05, 10.67, 18.31], [3.87, 18.71, 18.31], [5.73, 16.02, 18.31], [3.83, 13.29, 18.31], [0.09, 19.21, 18.31], [3.97, 16.78, 18.31], [5.71, 14.01, 18.31], [3.72, 11.33, 18.31], [2.92, 16.0, 19.94], [1.0, 13.38, 19.94], [2.86, 10.69, 19.94], [1.02, 18.62, 19.94], [2.91, 13.87, 19.94], [1.1, 11.45, 19.94], [2.9, 19.34, 19.94], [0.91, 16.67, 19.94], [0.05, 10.67, 21.57], [3.87, 18.71, 21.57], [5.73, 16.02, 21.57], [3.83, 13.29, 21.57], [0.09, 19.21, 21.57], [3.97, 16.78, 21.57], [5.71, 14.01, 21.57], [3.72, 11.33, 21.57], [2.92, 16.0, 23.2], [1.0, 13.38, 23.2], [2.86, 10.69, 23.2], [1.02, 18.62, 23.2], [2.91, 13.87, 23.2], [1.1, 11.45, 23.2], [2.9, 19.34, 23.2], [0.91, 16.67, 23.2], [0.1, 10.69, 24.91], [3.87, 18.7, 24.8], [5.71, 16.01, 24.79], [3.83, 13.29, 24.8], [5.75, 19.23, 24.8], [3.95, 16.77, 24.88], [5.7, 14.0, 24.79], [3.75, 11.33, 24.83], [2.9, 16.02, 26.58], [0.97, 13.34, 26.44], [2.97, 10.73, 26.53], [0.97, 18.68, 26.46], [2.82, 13.91, 26.36], [1.17, 11.42, 26.59], [2.85, 19.35, 26.41], [0.93, 16.72, 26.41], [0.18, 10.6, 28.3], [3.9, 18.67, 27.89], [5.57, 15.89, 27.74], [3.81, 13.29, 27.87], [5.68, 19.29, 28.01], [4.04, 16.81, 28.2], [5.57, 14.05, 27.88], [3.92, 11.42, 28.07], [3.18, 20.68, 46.95], [0.62, 20.69, 46.96], [1.89, 18.55, 47.09], [0.49, 18.55, 44.96], [3.28, 18.56, 44.97], [4.74, 20.69, 44.98], [3.32, 20.69, 42.83], [0.49, 20.69, 42.84], [1.9, 18.55, 42.82], [0.48, 18.55, 40.72], [3.32, 18.55, 40.72], [4.75, 20.69, 40.72], [3.33, 20.69, 38.59], [0.49, 20.69, 38.59], [1.9, 18.55, 38.59], [0.48, 18.55, 36.47], [3.32, 18.55, 36.47], [4.75, 20.69, 36.47], [3.33, 20.75, 34.35], [0.45, 20.68, 34.35], [1.99, 18.55, 34.26], [1.46, 17.51, 32.05], [3.92, 18.61, 32.32], [4.71, 20.87, 32.27], [3.51, 21.23, 29.79], [1.45, 20.53, 31.62], [2.53, 18.78, 30.18], [3.1, 3.62, 46.95], [0.54, 3.63, 46.96], [1.81, 1.49, 47.09], [0.41, 1.49, 44.96], [3.2, 1.49, 44.97], [4.66, 3.62, 44.98], [3.24, 3.62, 42.83], [0.41, 3.62, 42.84], [1.81, 1.49, 42.82], [0.4, 1.49, 40.72], [3.24, 1.49, 40.72], [4.66, 3.62, 40.72], [3.25, 3.62, 38.59], [0.41, 3.62, 38.59], [1.82, 1.49, 38.59], [0.4, 1.49, 36.47], [3.24, 1.49, 36.47], [4.66, 3.62, 36.47], [3.16, 3.63, 34.34], [0.3, 3.65, 34.3], [1.75, 1.51, 34.35], [0.18, 1.65, 32.31], [3.1, 1.59, 32.2], [4.42, 3.69, 32.1], [3.59, 4.86, 29.76], [0.41, 3.36, 29.87], [1.49, 1.29, 30.25], [3.12, 7.88, 46.95], [0.56, 7.89, 46.96], [1.83, 5.75, 47.09], [0.43, 5.75, 44.96], [3.22, 5.76, 44.97], [4.68, 7.89, 44.98], [3.26, 7.89, 42.83], [0.43, 7.89, 42.84], [1.83, 5.75, 42.82], [0.42, 5.75, 40.72], [3.26, 5.75, 40.72], [4.69, 7.89, 40.72], [3.27, 7.89, 38.59], [0.43, 7.89, 38.59], [1.84, 5.75, 38.59], [0.42, 5.75, 36.47], [3.26, 5.75, 36.47], [4.69, 7.89, 36.47], [3.2, 7.88, 34.35], [0.35, 7.91, 34.3], [1.73, 5.76, 34.37], [0.15, 5.74, 32.29], [3.01, 5.75, 32.32], [4.51, 7.85, 32.16], [2.99, 7.49, 30.13], [0.28, 7.93, 29.82], [1.32, 5.66, 30.15], [3.14, 12.15, 46.95], [0.58, 12.16, 46.96], [1.85, 10.02, 47.09], [0.45, 10.02, 44.96], [3.24, 10.02, 44.97], [4.7, 12.15, 44.98], [3.28, 12.15, 42.83], [0.45, 12.16, 42.84], [1.85, 10.02, 42.82], [0.44, 10.02, 40.72], [3.28, 10.02, 40.72], [4.71, 12.15, 40.72], [3.29, 12.15, 38.59], [0.45, 12.15, 38.59], [1.86, 10.02, 38.59], [0.44, 10.02, 36.47], [3.28, 10.02, 36.47], [4.71, 12.15, 36.47], [3.38, 12.13, 34.27], [0.51, 12.15, 34.31], [1.86, 10.02, 34.36], [0.44, 9.94, 32.2], [3.29, 10.05, 32.26], [4.9, 12.11, 32.11], [3.3, 11.69, 29.94], [0.2, 13.5, 29.7], [1.87, 9.79, 30.21], [3.16, 16.42, 46.95], [0.6, 16.43, 46.96], [1.87, 14.28, 47.09], [0.47, 14.28, 44.96], [3.26, 14.29, 44.97], [4.72, 16.42, 44.98], [3.3, 16.42, 42.83], [0.47, 16.42, 42.84], [1.88, 14.29, 42.82], [0.46, 14.29, 40.72], [3.3, 14.29, 40.72], [4.73, 16.42, 40.72], [3.31, 16.42, 38.59], [0.47, 16.42, 38.59], [1.88, 14.29, 38.59], [0.46, 14.29, 36.47], [3.3, 14.29, 36.47], [4.73, 16.42, 36.47], [3.45, 16.4, 34.28], [0.54, 16.39, 34.39], [2.0, 14.29, 34.32], [0.79, 14.19, 32.18], [3.62, 14.21, 32.18], [5.01, 16.34, 32.12], [3.44, 16.4, 29.96], [0.19, 18.3, 29.63], [2.51, 14.13, 29.98]], "largest_force_eV_per_A": 0.025}, "notes_on_the_results": {"warnings": ["The joined cell has rearranged, moving an atom of Li in Li₂Se by 2.0 Å, and another search could end elsewhere."]}, "run_times": ["structure search with the learned potential PET-MAD and D3 (359 atoms): 1,007 s on 16 vCPUs (AMD EPYC).", "r²SCAN+rVV10 potentials and edges of a bulk crystal in our DFT code, 2 runs (3 to 8 atoms): 9 to 13 s each on 16 vCPUs (AMD EPYC).", "HSE06 band edges of a bulk crystal in our DFT code, 2 runs (3 to 8 atoms): 5 to 9 s each on 16 vCPUs (AMD EPYC, Intel Xeon).", "r²SCAN+rVV10 relaxation of a slab in our DFT code (359 atoms): 701 s on 60 vCPUs (AMD EPYC).", "r²SCAN+rVV10 single point of a slab in our DFT code (359 atoms): 372 s on 60 vCPUs (AMD EPYC).", "r²SCAN+rVV10 relaxation of a slab in our DFT code, 2 runs (135 to 224 atoms): 133 to 622 s each on 16 vCPUs (Intel Xeon).", "r²SCAN+rVV10 single point of a slab in our DFT code, 2 runs (135 to 224 atoms): 85 to 470 s each on 16 vCPUs (Intel Xeon)."]}